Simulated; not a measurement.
{"series": "Adsorption of compounds of Co on bare anatase TiO₂(101)", "what_changes": "the ligands", "about": "These values are gathered from the members' own records, and the series may have further members that aren't given here. A pair of members is compared in the methods that have both. The methods disagree on it if two put it in opposite orders, each by more than any stated margin, and it's otherwise too close to tell if one is within that margin. Signs are counted likewise. A percentage is null where the mean size is within the margin. Agreement between methods doesn't show that they're right.", "quantities": [{"quantity": "adsorption energy, in eV", "methods_and_checks": ["Plane-wave PAW DFT, with one adsorbate in a periodic slab's cell. A learned potential proposed the poses, r²SCAN+rVV10 relaxed the best, and the other functionals took its lowest structure, which they relaxed again on metals and left as it was elsewhere, so another form may be lower in them. Each value is for the lowest structure found in which the adsorbate stays whole, counted from the clean slab and the free adsorbate, and is negative for binding. A member that reacted in every start, or in effect in its lowest structure, is missing. Reactions weren't searched for and no barrier was calculated, so a member with no remark on a lower product may be only metastable too. Members can also differ in their cell, as each one's coverage shows, and unlike surfaces in their slab's thickness and in how fully they're ended."], "members": [{"member": "Co(CO)3(NO)", "note": "0.9 per nm²; O bonded to the surface's Ti at 2.55 Å; its class is unchecked against measurements", "r²SCAN+rVV10": -0.76, "rev-vdW-DF2": -0.53, "RPBE-D3": -0.45, "HSE06-D3": -0.76, "ωB97M-V": -0.74}, {"member": "CoCp(CO)2", "note": "0.9 per nm²; O bonded to the surface's Ti at 2.39 Å; its class is unchecked against measurements", "r²SCAN+rVV10": -1.0, "rev-vdW-DF2": -0.77, "RPBE-D3": -0.8, "HSE06-D3": -1.06, "ωB97M-V": -1.0}, {"member": "CoCp2", "note": "0.9 per nm²; no bond to the surface; its class is unchecked against measurements; its own record has a doubt", "r²SCAN+rVV10": -1.17, "rev-vdW-DF2": -1.24, "RPBE-D3": -1.34, "HSE06-D3": -0.83}], "agreement": {"margin": 0.05, "all methods": {"on_each_member's_sign": {"agree": 3, "disagree": 0}, "on_each_pair's_order": {"agree": 2, "disagree": 1}}, "rev-vdW-DF2 against r²SCAN+rVV10": {"on_each_member's_sign": {"agree": 3, "disagree": 0}, "on_each_pair's_order": {"agree": 3, "disagree": 0}, "mean_difference": 0.13, "mean_absolute_difference_as_percent_of_the_mean_size": 18.1, "mean_absolute_difference_in_changes_between_members_as_percent_of_their_mean_size": 73.2}, "RPBE-D3 against r²SCAN+rVV10": {"on_each_member's_sign": {"agree": 3, "disagree": 0}, "on_each_pair's_order": {"agree": 3, "disagree": 0}, "mean_difference": 0.113, "mean_absolute_difference_as_percent_of_the_mean_size": 23.2, "mean_absolute_difference_in_changes_between_members_as_percent_of_their_mean_size": 117.1}, "HSE06-D3 against r²SCAN+rVV10": {"on_each_member's_sign": {"agree": 3, "disagree": 0}, "on_each_pair's_order": {"agree": 2, "disagree": 1}, "mean_difference": 0.0933, "mean_absolute_difference_as_percent_of_the_mean_size": 13.7, "mean_absolute_difference_in_changes_between_members_as_percent_of_their_mean_size": 97.6}, "ωB97M-V against r²SCAN+rVV10": {"on_each_member's_sign": {"agree": 2, "disagree": 0}, "on_each_pair's_order": {"agree": 1, "disagree": 0}, "mean_difference": 0.01, "mean_absolute_difference_as_percent_of_the_mean_size": 1.1, "mean_absolute_difference_in_changes_between_members_as_percent_of_their_mean_size": 8.3}}}]}